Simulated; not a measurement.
{"series": "Ordered monolayers: R = dodecyl; bare AlN(10-10); 3.24 molecules per nm²", "what_changes": "the head", "about": "These values are gathered from the members' own records, and the series may have further members that aren't given here. A pair of members is compared in the methods that have both. The methods disagree on it if two put it in opposite orders, each by more than any stated margin, and it's otherwise too close to tell if one is within that margin. Signs are counted likewise. A percentage is null where the mean size is within the margin. Agreement between methods doesn't show that they're right.", "quantities": [{"quantity": "the energy of the equation, per molecule, in eV", "methods_and_checks": ["Plane-wave PAW DFT in VASP 6.6.1, at 0 K with no vibrations. rev-vdW-DF2 relaxed the structures, and r²SCAN+rVV10, optB88-vdW and BEEF-vdW are single points on those. These calculations missed our marks against measured monolayers, as their changes of work function are off by 69 to 87%, mostly too negative, and their energies are unchecked. A second, harder search of 55 random layers found a packing over 0.1 eV lower for 3 of them, by up to 0.3 eV (16%). It moved their changes of work function, which depend strongly on the packing, by about 0.14 eV (12%) on average, and by up to 1.6 eV."], "members": [{"member": "R–COOH → RCOO* + H*", "rev-vdW-DF2": -5.43, "r²SCAN+rVV10": -5.71, "optB88-vdW": -5.94, "BEEF-vdW": -5.14}, {"member": "R–NH₂ → RNH₂*", "note": "Protons moved as it relaxed. In each cell the molecules have given 1 to the face, where by the equation they give none. The values are of the relaxed structure.", "rev-vdW-DF2": -3.42, "r²SCAN+rVV10": -3.56, "optB88-vdW": -3.88, "BEEF-vdW": -3.08}, {"member": "R–OH → RO* + H*", "rev-vdW-DF2": -4.07, "r²SCAN+rVV10": -4.24, "optB88-vdW": -4.54, "BEEF-vdW": -3.75}, {"member": "R–PO(OH)₂ → RPO₃H* + H*", "note": "Protons moved as it relaxed. In each cell the molecules have given 2 to the face, where by the equation they give 1. The values are of the relaxed structure.", "rev-vdW-DF2": -7.4, "r²SCAN+rVV10": -7.8, "optB88-vdW": -7.97, "BEEF-vdW": -7.01}, {"member": "R–SH → RS* + H*", "rev-vdW-DF2": -3.95, "r²SCAN+rVV10": -4.08, "optB88-vdW": -4.36, "BEEF-vdW": -3.65}, {"member": "R–SO₃H → RSO₃* + H*", "rev-vdW-DF2": -5.84, "r²SCAN+rVV10": -6.16, "optB88-vdW": -6.39, "BEEF-vdW": -5.51}], "agreement": {"margin": 0.1, "all methods": {"on_each_member's_sign": {"agree": 6, "disagree": 0}, "on_each_pair's_order": {"agree": 14, "disagree": 0, "too_close_to_tell": 1}}, "r²SCAN+rVV10 against rev-vdW-DF2": {"on_each_member's_sign": {"agree": 6, "disagree": 0}, "on_each_pair's_order": {"agree": 15, "disagree": 0}, "mean_difference": -0.24, "mean_absolute_difference_as_percent_of_the_mean_size": 4.8, "mean_absolute_difference_in_changes_between_members_as_percent_of_their_mean_size": 7.4}, "optB88-vdW against rev-vdW-DF2": {"on_each_member's_sign": {"agree": 6, "disagree": 0}, "on_each_pair's_order": {"agree": 15, "disagree": 0}, "mean_difference": -0.495, "mean_absolute_difference_as_percent_of_the_mean_size": 9.9, "mean_absolute_difference_in_changes_between_members_as_percent_of_their_mean_size": 4.1}, "BEEF-vdW against rev-vdW-DF2": {"on_each_member's_sign": {"agree": 6, "disagree": 0}, "on_each_pair's_order": {"agree": 14, "disagree": 0, "too_close_to_tell": 1}, "mean_difference": 0.328, "mean_absolute_difference_as_percent_of_the_mean_size": 6.5, "mean_absolute_difference_in_changes_between_members_as_percent_of_their_mean_size": 2.3}}}, {"quantity": "the change of work function, in eV", "methods_and_checks": ["Plane-wave PAW DFT in VASP 6.6.1, at 0 K with no vibrations. rev-vdW-DF2 relaxed the structures, and r²SCAN+rVV10, optB88-vdW and BEEF-vdW are single points on those. These calculations missed our marks against measured monolayers, as their changes of work function are off by 69 to 87%, mostly too negative, and their energies are unchecked. A second, harder search of 55 random layers found a packing over 0.1 eV lower for 3 of them, by up to 0.3 eV (16%). It moved their changes of work function, which depend strongly on the packing, by about 0.14 eV (12%) on average, and by up to 1.6 eV."], "members": [{"member": "R–COOH → RCOO* + H*", "rev-vdW-DF2": -1.5, "r²SCAN+rVV10": -1.51, "optB88-vdW": -1.5, "BEEF-vdW": -1.41}, {"member": "R–NH₂ → RNH₂*", "note": "Protons moved as it relaxed. In each cell the molecules have given 1 to the face, where by the equation they give none. The values are of the relaxed structure.", "rev-vdW-DF2": -0.35, "r²SCAN+rVV10": -0.29, "optB88-vdW": -0.34, "BEEF-vdW": -0.22}, {"member": "R–OH → RO* + H*", "rev-vdW-DF2": -0.02, "r²SCAN+rVV10": 0.03, "optB88-vdW": -0.01, "BEEF-vdW": 0.09}, {"member": "R–PO(OH)₂ → RPO₃H* + H*", "note": "Protons moved as it relaxed. In each cell the molecules have given 2 to the face, where by the equation they give 1. The values are of the relaxed structure.", "rev-vdW-DF2": 0.61, "r²SCAN+rVV10": 0.74, "optB88-vdW": 0.64, "BEEF-vdW": 0.82}, {"member": "R–SH → RS* + H*", "rev-vdW-DF2": -0.89, "r²SCAN+rVV10": -0.86, "optB88-vdW": -0.88, "BEEF-vdW": -0.79}, {"member": "R–SO₃H → RSO₃* + H*", "rev-vdW-DF2": -0.69, "r²SCAN+rVV10": -0.65, "optB88-vdW": -0.69, "BEEF-vdW": -0.6}], "agreement": {"margin": 0.3, "all methods": {"on_each_member's_sign": {"agree": 4, "disagree": 0, "too_close_to_tell": 2}, "on_each_pair's_order": {"agree": 14, "disagree": 0, "too_close_to_tell": 1}}, "r²SCAN+rVV10 against rev-vdW-DF2": {"on_each_member's_sign": {"agree": 4, "disagree": 0, "too_close_to_tell": 2}, "on_each_pair's_order": {"agree": 14, "disagree": 0, "too_close_to_tell": 1}, "mean_difference": 0.05, "mean_absolute_difference_as_percent_of_the_mean_size": 7.9, "mean_absolute_difference_in_changes_between_members_as_percent_of_their_mean_size": 5.9}, "optB88-vdW against rev-vdW-DF2": {"on_each_member's_sign": {"agree": 5, "disagree": 0, "too_close_to_tell": 1}, "on_each_pair's_order": {"agree": 14, "disagree": 0, "too_close_to_tell": 1}, "mean_difference": 0.01, "mean_absolute_difference_as_percent_of_the_mean_size": 1.5, "mean_absolute_difference_in_changes_between_members_as_percent_of_their_mean_size": 1.3}, "BEEF-vdW against rev-vdW-DF2": {"on_each_member's_sign": {"agree": 4, "disagree": 0, "too_close_to_tell": 2}, "on_each_pair's_order": {"agree": 14, "disagree": 0, "too_close_to_tell": 1}, "mean_difference": 0.122, "mean_absolute_difference_as_percent_of_the_mean_size": 18.0, "mean_absolute_difference_in_changes_between_members_as_percent_of_their_mean_size": 5.4}}}]}